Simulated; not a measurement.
{"formula": "TiNi12", "space_group": "I4/mmm", "property": "plasma frequency and Fermi velocity", "method": {"name": "r²SCAN", "program": "The DFT code and BoltzTraP2 26.3.1", "known_error": "In our tests on 28 metals, its plasma frequencies missed the measured ones by 13% in the median and were mostly too high, most of all in the magnets Fe and FeSn, at 1.7 and 2.6 times the measured."}, "notes": ["BoltzTraP2 interpolated the bands from 2376 irreducible k-points. The sums over the Fermi surface are at 300 K, without spin–orbit coupling. The plasma frequency is Drude's, unscreened. All electrons are taken to have one mean free path λ, which isn't calculated. Correlations that make electrons heavier are left out.", "These are the figures of the magnetic order that is given, and can change much with that order.", "The remaining notes are on the crystal's structure and ground state.", "r²SCAN can give a metal moments that are too large, or that the real one lacks, and can choose the wrong order."], "structure": {"cell": {"a": 7.969, "c": 4.593}, "sites": [["Ti", "2a", 0, 0, 0], ["Ni", "8f", 0.25, 0.25, 0.25], ["Ni", "8i", 0.3504, 0, 0], ["Ni", "8j", 0.2869, 0.5, 0]], "relaxed_in": "r²SCAN", "starting_structure": "a guess, made by putting other elements into a known structure and scaling its cell"}, "values": {"plasma_frequency_eV": 3.73, "rms_fermi_velocity_1e5_m_per_s": 2.19, "resistivity_times_mean_free_path_1e-16_ohm_m2": 9.86, "lowest_plasma_frequency_eV": 3.56, "highest_plasma_frequency_eV": 4.05, "resistivity_times_mean_free_path_along_best_axis_1e-16_ohm_m2": 8.19, "resistivity_times_mean_free_path_along_worst_axis_1e-16_ohm_m2": 11.0, "spin_polarisation_of_current_percent": 31}, "ground_state": {"method": "r²SCAN", "program": "dft", "energy_above_hull_meV_per_atom": 163, "magnetic_order": "ferrimagnetic"}, "notes_on_the_results": {"notes": ["The plasma frequency is 3.56 eV in the ab plane and 4.05 along c, with a root mean square of 3.73.", "The resistivity times λ is 11.0 × 10⁻¹⁶ Ω m² in the ab plane and 8.19 along c, with a harmonic mean of 9.86.", "The mean plasma frequency is 3.02 eV for the majority spin and 2.19 eV for the minority spin, which add in squares. In these sums the two spins have 0.20 and 1.05 states per eV and atom, with root-mean-square velocities of 4.45 and 1.40 × 10⁵ m/s. With one relaxation time, the current's spin polarisation is 31%, in favour of the majority spin."]}, "run_times": {"this_property": ["r²SCAN single point with band energies, 19 runs (13 atoms, 768 k-points, spin-polarised): from 26 s (bands at 175 k-points) to 2.1 min (bands at 320 k-points) on 16 vCPUs, summing to 20 min.", "BoltzTraP2, band interpolation and Boltzmann transport, 5 runs (13 atoms): from 6 s (24 bands, 60 irreducible k-points) to 68 s (25 bands, 2,376 irreducible k-points) on 4 vCPUs (AMD EPYC), summing to 1.7 min.", "Together these used 5.4 vCPU-hours."]}}